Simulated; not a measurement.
{"material": "amorphous Al₄₁Sr₃₀Si₂₉ oxide", "family": "silicate, aluminate and oxynitride glasses", "design": {"Al": 41, "Mg": 0, "Sr": 30, "La": 0, "Y": 0, "Sc": 0, "Ta": 0, "Ti": 0, "nitrogen": 0}, "nominal_atomic_percent": {"Al": 16.43, "Sr": 12.02, "Si": 11.62, "O": 59.92}, "method": "One small cell of this glass, which a learned potential quenched from the melt. r²SCAN in the DFT code relaxed the atoms without spin, in a cell whose volume the potential had set, and HSE06 was run on the result. A gap lies between a cell's highest filled and lowest empty levels at Γ, so tail and defect states count. The formation energy is from the elements' crystals and O₂ and N₂ molecules, with no correction. The quench is many orders of magnitude faster than any real melt's, and the glass has no hydrogen or pores, so a deposited film may be denser or lighter. This composition may crystallise or unmix when it is really melted.", "check_against_measurements": "None of these values has been checked against measurements.", "atoms_in_the_cell": {"Al": 12, "O": 48, "Si": 10, "Sr": 10}, "shows_crystalline_order": false, "formation_energy_ev_per_atom": -3.151, "r2scan_gap_ev": 4.373, "hse06_gap_ev": 5.437, "relaxation": {"converged": true, "steps": 6, "energy_change_ev": -0.071, "largest_force_left_ev_per_angstrom": 0.043}, "structure_from_the_learned_potential": {"cubic_cell_side_angstrom": 10.51, "positions_angstrom": {"Al": [[7.203, 2.212, 1.3], [4.934, 9.439, 4.853], [2.886, 1.709, 1.064], [3.926, 6.49, 4.748], [9.985, 3.726, 1.848], [0.842, 6.026, 8.697], [8.939, 6.591, 1.809], [3.31, 1.383, 5.381], [2.435, 9.214, 6.708], [3.129, 6.402, 7.682], [1.037, 6.932, 5.438], [1.045, 0.491, 9.214]], "O": [[2.537, 5.662, 9.162], [8.567, 2.912, 8.866], [3.33, 9.941, 5.326], [0.145, 7.34, 9.593], [10.061, 6.285, 4.976], [7.472, 1.156, 10.406], [5.274, 9.643, 3.182], [10.254, 5.464, 1.801], [4.065, 5.558, 6.397], [3.222, 3.153, 5.804], [7.511, 6.101, 0.924], [5.016, 3.735, 9.27], [2.504, 1.022, 10.019], [0.135, 9.911, 10.249], [8.148, 6.897, 3.373], [1.099, 8.652, 5.67], [7.548, 6.012, 5.829], [8.497, 8.487, 5.455], [5.902, 3.687, 5.62], [9.546, 8.206, 1.314], [6.73, 1.106, 2.573], [8.348, 3.261, 2.04], [1.559, 1.315, 4.934], [4.32, 4.961, 3.972], [6.622, 1.731, 7.774], [1.773, 8.179, 1.085], [4.131, 1.13, 7.055], [3.285, 3.453, 0.808], [6.078, 10.243, 5.927], [1.809, 1.113, 2.307], [10.112, 0.393, 3.615], [5.754, 9.911, 8.492], [4.356, 0.775, 1.358], [2.317, 6.817, 4.192], [4.89, 5.65, 0.657], [1.455, 6.331, 7.029], [5.873, 3.334, 1.281], [6.45, 6.522, 9.032], [4.39, 1.474, 3.957], [0.379, 3.079, 3.193], [0.483, 2.034, 8.513], [8.695, 0.206, 8.257], [0.03, 3.133, 0.29], [3.503, 8.099, 7.597], [5.046, 7.728, 5.003], [5.885, 8.162, 0.491], [1.537, 10.212, 7.765], [10.373, 4.638, 8.593]], "Si": [[6.173, 6.616, 0.126], [5.16, 0.707, 2.763], [8.585, 6.919, 4.988], [4.407, 4.141, 5.431], [5.608, 0.501, 7.312], [0.367, 8.402, 0.303], [0.761, 1.56, 3.511], [7.846, 1.431, 8.828], [10.151, 3.206, 9.254], [4.788, 4.01, 0.311]], "Sr": [[2.942, 2.946, 8.355], [7.904, 9.147, 9.948], [6.407, 7.892, 7.017], [6.863, 4.402, 7.717], [2.259, 5.685, 1.673], [3.981, 9.385, 10.097], [10.064, 10.484, 6.222], [6.808, 4.628, 3.435], [1.792, 9.308, 3.345], [8.024, 9.578, 3.27]]}}, "structure_relaxed_by_dft": {"cubic_cell_side_angstrom": 10.51, "positions_angstrom": {"Al": [[7.21, 2.228, 1.303], [4.945, 9.433, 4.864], [2.888, 1.709, 1.071], [3.929, 6.489, 4.778], [9.984, 3.722, 1.868], [0.828, 6.057, 8.705], [8.923, 6.566, 1.766], [3.319, 1.381, 5.375], [2.429, 9.217, 6.705], [3.12, 6.416, 7.702], [1.035, 6.933, 5.431], [1.04, 0.495, 9.229]], "O": [[2.517, 5.73, 9.203], [8.58, 2.905, 8.894], [3.343, 9.95, 5.332], [0.11, 7.381, 9.574], [10.071, 6.317, 4.895], [7.47, 1.164, 10.409], [5.301, 9.66, 3.198], [10.262, 5.461, 1.772], [4.057, 5.561, 6.421], [3.197, 3.154, 5.824], [7.547, 6.119, 0.796], [5.007, 3.742, 9.248], [2.515, 1.017, 10.023], [0.138, 9.927, 10.285], [8.109, 6.857, 3.326], [1.09, 8.659, 5.667], [7.577, 6.001, 5.803], [8.484, 8.48, 5.386], [5.885, 3.654, 5.668], [9.522, 8.205, 1.313], [6.741, 1.109, 2.574], [8.343, 3.278, 2.064], [1.567, 1.286, 4.928], [4.338, 4.955, 4.021], [6.638, 1.732, 7.782], [1.745, 8.155, 1.087], [4.15, 1.129, 7.066], [3.289, 3.456, 0.793], [6.079, 10.223, 5.955], [1.803, 1.12, 2.311], [10.111, 0.399, 3.613], [5.78, 9.911, 8.513], [4.359, 0.773, 1.374], [2.335, 6.832, 4.201], [4.891, 5.642, 0.639], [1.441, 6.336, 7.032], [5.865, 3.326, 1.27], [6.361, 6.507, 8.98], [4.414, 1.502, 3.964], [0.367, 3.085, 3.224], [0.497, 2.042, 8.527], [8.707, 0.205, 8.273], [0.028, 3.084, 0.327], [3.509, 8.105, 7.579], [5.068, 7.72, 4.999], [5.873, 8.153, 0.468], [1.532, 10.191, 7.79], [10.383, 4.649, 8.66]], "Si": [[6.163, 6.613, 0.083], [5.17, 0.719, 2.774], [8.58, 6.91, 4.929], [4.4, 4.128, 5.466], [5.621, 0.5, 7.332], [0.348, 8.411, 0.307], [0.765, 1.561, 3.519], [7.857, 1.43, 8.838], [10.16, 3.199, 9.286], [4.788, 4.005, 0.293]], "Sr": [[2.935, 2.935, 8.356], [7.893, 9.171, 9.977], [6.44, 7.887, 6.995], [6.905, 4.404, 7.713], [2.246, 5.693, 1.62], [3.99, 9.381, 10.062], [10.044, 10.456, 6.21], [6.789, 4.579, 3.499], [1.797, 9.313, 3.334], [8.044, 9.581, 3.233]]}}, "run_times": ["a learned potential's quench at 7 K/ps in LAMMPS, 4 melts to a run, 4 runs (399 to 402 atoms): 3,981 to 4,744 s each on 4 vCPUs (AMD EPYC).", "a learned potential's quench of 6 small cells in LAMMPS (82 atoms): 264 s on 4 vCPUs (AMD EPYC).", "r²SCAN relaxation, 5 runs (78 to 82 atoms): 28 to 59 s each on 16 vCPUs (Intel Xeon).", "r²SCAN single point, 5 runs (78 to 82 atoms): 12 to 19 s each on 16 vCPUs (Intel Xeon).", "HSE06 single point, 5 runs (78 to 82 atoms): 28 to 37 s each on 16 vCPUs (Intel Xeon)."]}